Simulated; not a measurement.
{"film": "amorphous In–Ga–Zn oxide (In:Ga:Zn = 3:1:2)", "defect": "two H in an oxygen vacancy", "series": "Pairs of H in oxygen vacancies in amorphous In–Ga–Zn oxide (In:Ga:Zn = 3:1:2), from site to site", "method": "Plane-wave PAW DFT in our DFT code, at the one k-point (¼, ¼, ¼) and at the film's own fixed lattice. r²SCAN found the structures, with the middle of a smooth cutoff at 330 eV in the searches and then at 540 eV. HSE06, DD-PBE0 and HISS are single points at those structures, at 510 eV. DD-PBE0 has 1/ε∞ = 0.26 of exact exchange, by the film's calculated ε∞, and HISS is a double range-separated hybrid. An even number of electrons was relaxed without spin, and then tested for a lower magnetic state in r²SCAN, but in the hybrids only at saddles with a narrow gap. \"HSE06, relaxed\" is no single point, but has each structure converged again in HSE06. At each charge DFT relaxed starting structures about the site, and for a full shell that stayed there a learned potential proposed more. The lowest form at the site was taken, which needn't be the lowest in the cell. Where hops were searched, it then settled, step by step, into any lower minimum that it reaches with its electrons kept, either over less than 0.2 eV or, if that minimum is no hop away, by a way no higher than its lowest hop. Values are for the settled form unless they say otherwise. At charge 0 only forms with both H on metals were searched, and others may lie lower. At +2, which was searched less widely, the pair is H₂, or one H on metal with a hydroxyl near it. A hop moves an O or H by over 1.5 Å to another site, or changes what an H is bonded to. It keeps any trapped electrons at every minimum and saddle on its way, and in r²SCAN has a barrier back of at least 0.15 eV. Its barrier is r²SCAN's highest saddle over the start, with no zero-point energy or correction for images. Where it has several, those within 0.1 eV of that one were tested too, and some lower ones, as where its prefactor is large. Its rate adds the waiting time over any of them that lengthens the wait by a quarter or more in some method. An untested one may still be the slowest. A rate is along that one way, and counts no time in any minimum but the start. A hop's end may fall further. A single hop may be undone, so these aren't the activation energies of diffusion. Climbing-image nudged elastic bands (NEBs) ran towards the likeliest neighbouring minima. A saddle was sought at each hump, and any that converged was relaxed down both sides, until saddles, or NEBs with no hump, joined the two ends, or a few rounds had run. The lowest hops found are given, with each sort of end in turn. Rates are from harmonic transition-state theory with quantum modes and no thermal expansion, times Skodje and Truhlar's tunnelling factor for a parabolic barrier. A prefactor is one saddle's rate divided by exp(−barrier/kT), so it includes the zero-point energy, which the barrier leaves out. Every method's rate has r²SCAN's prefactor, in which any other mode within 15 cm⁻¹ of zero counts as 15. The modes are the whole cell's, at the lower cutoff. Structures and charges are r²SCAN's. In, Ga and Zn count as bonded to O within 2.65, 2.35 and 2.5 Å, and to H within 2.45, 2.2 and 2.25. A bond to O is broken or made if it passes that by 0.15 Å on both sides. Coordinates are in Å from the O, the vacant site, the H or the middle of two H.", "film's_making": "The film is modelled by 7 cubic, periodic and stoichiometric cells of 168 atoms, with no surface and no hydrogen of their own. A learned potential cooled each from a melt, at 10 K/ps from 1,900 to 700 K, at no pressure. 1 more of this film's cells was dropped for beginning to crystallise. r²SCAN relaxed the cells to zero pressure, though a cube keeps a shear stress of about 1 GPa, and aged them: it put a vacancy (neutral, and +2) or a proton at each O, or a hydride beside each metal atom, relaxed, undid that and relaxed again, and kept any form that was over 0.04 eV lower with no O–O or metal–metal bond. A wider search can still find lower ones. A sputtered or ALD film isn't made so, and its structure may differ.", "known_errors": "At 34 sites r²SCAN's search was repeated with twice the effort and another seed. Of their 50 lowest barriers, 37 stayed within 0.05 eV. The rest moved by a median of 24%, and three several-fold, mostly as the defect began in another form. At the full cutoff and with opposite finite differences, 12 hops' r²SCAN prefactors moved by 0.08 of a decade (root mean square; 20%), but the harmonic approximation itself wasn't tested. Converged again in cells eight times as large, in r²SCAN at the lower cutoff, 61 barriers moved by 0.10 eV (root mean square; 12% of their mean), and most where the defect rearranges the film widely. Nine more had saddles whose filled level lay over r²SCAN's conduction edge or within 0.3 eV of it, and at least four of those ionised. Even with their electrons kept at the defect, the nine fell by 25% on average (17% in HSE06 at those structures), and two by over 75%. At the same structures, 31 r²SCAN barriers differed in VASP by 0.05 eV (root mean square; 6%). Against the RPA at the same structures, 36 barriers of defects with H were on average 12% lower in r²SCAN, and 7 to 8% in HSE06 and DD-PBE0, while HISS's scattered by 12%. For 24 of bare vacancies, the root mean square difference was 5% in HSE06 and DD-PBE0, 10% in r²SCAN and 14% in HISS.", "lab_check": "We found no measured barrier or rate that is known to be this defect's, so these values are unchecked. Models of films' anneals and transistors' drift that were built on like calculations have missed their tests against measurements.", "cell": {"atoms": "In36 Ga12 Zn24 O96", "side_Å": 13.04, "film's_density_g/cm³": 6.19}, "site": "cell 3, site 135 (In2Ga), an O that was chosen at random, apart from its cell's others", "charges": [{"charge": "0", "start": {"vacant_O_site_in_the_perfect_film": {"its_metals_(and_how_many_O_each_has)": "Ga at 1.80 Å (4 O), In at 2.07 Å (5 O), In at 2.24 Å (6 O)", "Bader_charge_e": -1.29, "electron's_potential_energy_over_the_mean_at_O_eV": 0.03}, "hydrogen_is": "two H on metals", "hydrogen": [{"nearest_O_Å": 2.611, "its_metals": "Ga at 1.59 Å (3 O), In at 2.29 Å (4 O)", "other_H_Å": 2.534, "Bader_charge_e": -0.44}, {"nearest_O_Å": 2.563, "its_metals": "In at 1.88 Å (5 O), In at 2.05 Å (4 O)", "other_H_Å": 2.534, "Bader_charge_e": -0.45}]}, "search": "31 relaxations at neighbouring places, 25 NEBs and 37 saddles", "hops": [{"hop": "H moves among the metals", "saddles_on_the_way": 1, "H_moves_Å": [0.59, 2.52], "film's_change": {"furthest_move": "O by 1.11 Å", "move_over_0.5_Å": "2 O", "bonds_broken": "1 In–O", "bonds_made": "1 Zn–O"}, "saddle": {"its_unstable_mode_moves_most": "H", "hydrogen": [{"nearest_O_Å": 2.493, "its_metals": "Ga at 1.55 Å (3 O), In at 2.44 Å (5 O)", "other_H_Å": 2.342, "Bader_charge_e": -0.42}, {"nearest_O_Å": 2.226, "its_metals": "In at 1.69 Å (3 O)", "other_H_Å": 2.342, "Bader_charge_e": -0.32}], "atoms_within_3.5_Å_of_the_moving_H_xyz": "H 0.00 0.00 0.00; In -0.78 1.41 0.50; O 0.70 -2.10 -0.19; H -2.09 -1.00 -0.36; Ga 1.63 -1.22 1.19; Ga -1.15 -2.21 -0.09; O 0.59 -0.47 2.50; O 2.64 0.00 0.25; O 0.80 2.64 -0.24; In 2.12 1.27 -1.39; O -1.83 1.96 -1.25; O -1.26 -2.74 1.67; Zn -1.02 -1.35 3.04", "imaginary_wavenumber_cm⁻¹": 108}, "end": {"hydrogen_is": "two H on metals", "hydrogen": [{"nearest_O_Å": 2.646, "its_metals": "Ga at 1.56 Å (3 O), In at 2.28 Å (5 O)", "other_H_Å": 2.477, "Bader_charge_e": -0.44}, {"nearest_O_Å": 2.173, "its_metals": "In at 1.68 Å (3 O)", "other_H_Å": 2.477, "Bader_charge_e": -0.3}]}, "end_over_the_start_eV": {"r²SCAN": 0.17, "HSE06": 0.12, "DD-PBE0": 0.12, "HISS": 0.1, "HSE06, relaxed": 0.12}, "barrier_eV": {"r²SCAN": 0.41, "HSE06": 0.36, "DD-PBE0": 0.36, "HISS": 0.34, "HSE06, relaxed": 0.36}, "barrier's_range_across_methods": {"eV": 0.07, "percent_of_their_mean": 19}, "zero-point_change_eV": 0.01, "rates": {"100 °C": {"prefactor_THz": 4.2, "log10_of_the_rate_per_second": {"r²SCAN": 7.1, "HSE06": 7.8, "DD-PBE0": 7.8, "HISS": 8.0, "HSE06, relaxed": 7.8}, "range_in_decades": 0.9, "H's_rate_over_D's": 0.9}, "250 °C": {"prefactor_THz": 5.4, "log10_of_the_rate_per_second": {"r²SCAN": 8.8, "HSE06": 9.3, "DD-PBE0": 9.3, "HISS": 9.4, "HSE06, relaxed": 9.3}, "range_in_decades": 0.7, "H's_rate_over_D's": 0.9}, "400 °C": {"prefactor_THz": 6.1, "log10_of_the_rate_per_second": {"r²SCAN": 9.7, "HSE06": 10.1, "DD-PBE0": 10.1, "HISS": 10.2, "HSE06, relaxed": 10.1}, "range_in_decades": 0.5, "H's_rate_over_D's": 0.9}}}, {"hop": "from two H on metals to one H on metal and a hydroxyl", "saddles_on_the_way": 1, "H_moves_Å": [1.74, 1.22], "film's_change": {"furthest_move": "Zn by 0.73 Å", "move_over_0.5_Å": "1 Zn and 1 O", "bonds_broken": "1 Zn–O", "bonds_made": "1 In–O and 3 Zn–O"}, "saddle": {"its_unstable_mode_moves_most": "H", "hydrogen": [{"nearest_O_Å": 1.47, "its_metals": "Ga at 1.79 Å (3 O)", "other_H_Å": 3.305, "Bader_charge_e": -0.04}, {"nearest_O_Å": 2.548, "its_metals": "In at 1.89 Å (5 O), In at 2.07 Å (4 O)", "other_H_Å": 3.305, "Bader_charge_e": -0.44}], "imaginary_wavenumber_cm⁻¹": 1132}, "end": {"hydrogen_is": "one H on metal and a hydroxyl", "hydrogen": [{"nearest_O_Å": 0.968, "next_O_Å": 2.74, "between_those_O_Å": 3.02, "nearest_O's_metals": "In at 2.17 Å (6 O), In at 2.29 Å (5 O)", "other_H_Å": 4.912, "Bader_charge_e": 0.54}, {"nearest_O_Å": 2.925, "its_metals": "In at 1.74 Å (5 O)", "other_H_Å": 4.912, "Bader_charge_e": -0.37}], "trapped_electrons": {"of_the_highest_filled_level": "Ga with 3 O has 19% (and gains 0.69 e), In with 4 O has 13% (and gains 0.48 e)", "closest_of_those_metals": "Ga–In at 2.88 Å, against 3.43 in the perfect film"}}, "end_over_the_start_eV": {"r²SCAN": -0.51, "HSE06": -0.65, "DD-PBE0": -0.65, "HISS": -0.58, "HSE06, relaxed": -0.66}, "barrier_eV": {"r²SCAN": 0.65, "HSE06": 0.7, "DD-PBE0": 0.72, "HISS": 0.92, "HSE06, relaxed": 0.71}, "barrier's_range_across_methods": {"eV": 0.27, "percent_of_their_mean": 36}, "zero-point_change_eV": -0.09, "rates": {"100 °C": {"prefactor_THz": 250.0, "log10_of_the_rate_per_second": {"r²SCAN": 5.6, "HSE06": 4.9, "DD-PBE0": 4.6, "HISS": 2.0, "HSE06, relaxed": 4.8}, "range_in_decades": 3.6, "H's_rate_over_D's": 3.6}, "250 °C": {"prefactor_THz": 85.0, "log10_of_the_rate_per_second": {"r²SCAN": 7.7, "HSE06": 7.2, "DD-PBE0": 6.9, "HISS": 5.1, "HSE06, relaxed": 7.1}, "range_in_decades": 2.6, "H's_rate_over_D's": 2.2}, "400 °C": {"prefactor_THz": 54.0, "log10_of_the_rate_per_second": {"r²SCAN": 8.9, "HSE06": 8.5, "DD-PBE0": 8.3, "HISS": 6.9, "HSE06, relaxed": 8.4}, "range_in_decades": 2.0, "H's_rate_over_D's": 1.8}}}, {"hop": "from two H on metals to H₂", "saddles_on_the_way": 1, "H_moves_Å": [3.55, 2.24], "film's_change": {"furthest_move": "In by 0.38 Å"}, "saddle": {"its_unstable_mode_moves_most": "H", "hydrogen": [{"nearest_O_Å": 2.46, "its_metals": "Ga at 1.81 Å (3 O), In at 2.23 Å (4 O)", "other_H_Å": 1.162, "Bader_charge_e": -0.19}, {"nearest_O_Å": 2.826, "its_metals": "In at 1.90 Å (5 O)", "other_H_Å": 1.162, "Bader_charge_e": -0.32}], "atoms_within_3.5_Å_of_the_moving_H_xyz": "H 0.00 0.00 0.00; H 0.89 0.42 -0.62; Ga -0.60 -1.51 0.80; In -0.41 1.62 1.48; O 1.24 -1.88 1.00; O -1.37 2.28 -0.27; In 2.42 1.54 -0.55; O 0.74 0.32 2.95; In -2.72 0.94 -1.08; O -1.33 -2.80 -0.41; Ga 2.13 -0.77 2.17; O 1.13 2.87 0.77; O 3.18 0.34 1.19; O -0.98 -2.17 2.51", "imaginary_wavenumber_cm⁻¹": 1094}, "end": {"hydrogen_is": "H₂", "hydrogen": [{"nearest_O_Å": 3.012, "other_H_Å": 0.748, "Bader_charge_e": -0.01}, {"nearest_O_Å": 2.736, "other_H_Å": 0.748, "Bader_charge_e": -0.01}], "trapped_electrons": {"of_the_highest_filled_level": "Ga with 3 O has 18% (and gains 0.64 e), In with 4 O has 14% (and gains 0.51 e)", "closest_of_those_metals": "Ga–In at 2.83 Å, against 3.43 in the perfect film"}}, "end_over_the_start_eV": {"r²SCAN": -0.33, "HSE06": -0.3, "DD-PBE0": -0.27, "HISS": -0.06, "HSE06, relaxed": -0.3}, "barrier's_range_across_methods": {"eV": 0.38, "percent_of_their_mean": 32}, "zero-point_change_eV": -0.11, "rates": {"100 °C": {"prefactor_THz": 450.0, "log10_of_the_rate_per_second": {"r²SCAN": 0.6, "HSE06": -1.1, "DD-PBE0": -1.5, "HISS": -4.5}, "range_in_decades": 5.2, "H's_rate_over_D's": 3.5}, "250 °C": {"prefactor_THz": 150.0, "log10_of_the_rate_per_second": {"r²SCAN": 4.2, "HSE06": 3.0, "DD-PBE0": 2.6, "HISS": 0.5, "HSE06, relaxed": 2.9}, "range_in_decades": 3.7, "H's_rate_over_D's": 2.2}, "400 °C": {"prefactor_THz": 96.0, "log10_of_the_rate_per_second": {"r²SCAN": 6.2, "HSE06": 5.3, "DD-PBE0": 5.0, "HISS": 3.3, "HSE06, relaxed": 5.2}, "range_in_decades": 2.9, "H's_rate_over_D's": 1.9}}}]}], "note_on_the_runs": "A run of rough relaxations has up to four, with the time of all and the steps of the longest.", "run_times": ["rough r²SCAN relaxations of a search, in our DFT code, 8 runs (169 atoms): 304 to 624 s each on 8 vCPUs (AMD EPYC).", "rough r²SCAN bands, with their saddles and descents, in our DFT code, 25 runs (169 atoms): 226 to 3,131 s each on 8 vCPUs (AMD EPYC, Intel Xeon).", "r²SCAN saddle search and single point, in our DFT code, 3 runs (169 atoms): 246 to 338 s each on 8 vCPUs (AMD EPYC).", "single points in HSE06, DD-PBE0, HISS, with the search for lower states, in our DFT code, 6 runs (169 atoms): 40 to 71 s each on one H200.", "HSE06 saddle search and single point, in our DFT code, 3 runs (169 atoms): 28 to 37 s each on one H200.", "r²SCAN relaxation and single point, in our DFT code, 3 runs (169 atoms): 237 to 265 s each on 8 vCPUs (AMD EPYC).", "HSE06 relaxation and single point, in our DFT code, 2 runs (169 atoms): 23 to 29 s each on one H200.", "the whole cell's rough r²SCAN force constants, by finite differences, in our DFT code, 4 runs (169 atoms): 209 to 263 s each on one H200.", "HSE06 relaxation and single point, in our DFT code (169 atoms): 37 s on one H100."]}